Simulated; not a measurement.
{"formula": "CaPdAl3", "space_group": "Pnma", "property": "orbital make-up of the electronic states", "method": {"name": "r²SCAN, with Löwdin's projections of the states", "program": "our DFT code", "known_error": "In our tests on 61 crystals, our DFT code and VASP agreed within 0.05 eV on a centre and 1 point on a share nine times in ten, but another choice of orbitals often changes a share by 10 to 60% of itself, and typically moves a centre by 0.1 eV, or by 0.3 for an early metal's d and 0.7 for a metal's p."}, "notes": ["Our DFT code projects the states on free atoms' orbitals, made orthogonal by Löwdin's method, and our own script averages over energy, so counts and shares are approximate.", "A shell's centre is the mean energy of the middle 80% of its filled states, over all its element's atoms, and its marks are the means around their 10% and 90% points. Its count includes its share of the bonds, so a formally empty shell has one too.", "Energies are from the Fermi level, and states are counted down to −12 eV, or −17 for Al 3p. A shell may have gaps between its marks, so its centre is a mean and needn't be a level. Weight in a distant band can pull a mark far out, and the centre too.", "Densities of states are of both spins, and are converged to about 5%, except beside narrow peaks and in dips. Those at the Fermi level are averaged over about 0.1 eV, so beside a steep edge they take in its tail.", "The rest of the states lies in shells that aren't named, such as most elements' outer s, or in no orbital, as between the atoms. Most metals' empty p shells aren't projected on, so their neighbours' counts and shares take in part of that weight.", "The empty d shell of Ca is projected on for the shares, and not for the counts.", "The d shell of Ca is wide enough to take in part of the neighbours' states, so its weight at the Fermi level can be too high."], "values": {"filled_shells": {"Pd 4d": {"electrons_per_atom": 9.3, "centre_eV": -4.36, "lower_mark_eV": -5.6, "upper_mark_eV": -2.7}, "Al 3p": {"electrons_per_atom": 2.4, "centre_eV": -3.02, "lower_mark_eV": -6.9, "upper_mark_eV": -0.5}}, "states_at_the_fermi_level_per_eV_per_atom": 0.29, "mean_states_per_eV_per_atom_in_ranges_from_the_fermi_level": {"−1.5 to 0 eV": 0.44, "−0.3 to 0 eV": 0.36, "0 to 0.3 eV": 0.3, "0 to 1.5 eV": 0.31}, "shares_at_the_fermi_level_percent": {"Al 3p": 58, "Ca 3d": 19, "Pd 4d": 8, "the rest": 14}, "states_at_the_fermi_level_per_eV_per_atom_of_its_element": {"Ca 3d": 0.28, "Pd 4d": 0.12, "Al 3p": 0.28}}, "structure": {"cell": {"a": 8.34, "b": 4.165, "c": 11.116}, "sites": [["Ca", "4c", 0.1822, 0.25, 0.0072], ["Pd", "4c", 0.119, 0.25, 0.3617], ["Al", "4c", 0.0558, 0.25, 0.5883], ["Al", "4c", 0.3477, 0.25, 0.7221], ["Al", "4c", 0.3944, 0.25, 0.2796]], "relaxed_in": "r²SCAN", "starting_structure": "a guess, made by putting other elements into a known structure and scaling its cell"}, "ground_state": {"method": "r²SCAN", "program": "our DFT code", "energy_above_hull_meV_per_atom": 54, "magnetic_order": "none"}, "notes_on_the_results": {"notes": ["Within 1.5 eV of the Fermi level the density of states, per eV and atom and averaged over about 0.1 eV, is highest (0.56) at −0.90 eV. Within 1.5 eV of the Fermi level it is lowest (0.24) at +1.45 eV."]}, "run_times": {"this_property": ["Our DFT code, r²SCAN single point with density of states, 2 runs (20 atoms, 180 k-points, 768-point k-mesh for the density of states): 66 to 91 s each on 16 vCPUs (Intel Xeon).", "Of these, the runs added for the analysis of the shells (methods run: r²SCAN) used 18 vCPU-minutes.", "Of these, the runs added for the analysis of the Fermi level (methods run: r²SCAN) used 24 vCPU-minutes.", "A calculation may also rest on runs that weren't added for it."]}}